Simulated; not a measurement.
{"reaction": "Rh(acac)(cod) + SiH2Cl2 → RhH(cod) + SiHCl2OC(CH3)(CHC(CH3)(O))", "what": "Exchange of ligands in the gas: acac on Rh changes places with H on the Si of SiH2Cl2.", "abbreviations": {"acac": "acetylacetonate, C5H7O2", "cod": "1,5-cyclooctadiene, C8H12"}, "about": "One reaction of two uncharged molecules in the gas. The first is a precursor for atomic layer or chemical vapour deposition, a fragment of one or the product of its earlier exchanges, and the other a co-reactant, etchant, by-product or radical that it may meet. Such reactions run where doses overlap, and are only analogues of those on a surface. The reaction was listed by rule, so the same pair may react faster in another way, and its molecules may never have been made. Each is taken as a monomer, though some, such as BH3 and many of Al's, dimerise. Formulas show which atoms are joined, and no multiple bonds.", "method": {"program": "PySCF 2.15.1, in Gaussian basis sets with density fitting. Elements beyond Kr have scalar-relativistic core potentials, and lighter ones no relativity.", "search": "The learned potential OrbMol-v2 searched each molecule's shapes, conformers and spins. It sought the path from random guesses with the bonds half made, and by drawing the free molecules together, and followed each saddle down on both sides. Isomers of one complex are taken to interconvert freely.", "structures": "The lowest few forms of each molecule and the lowest path's saddles were relaxed in ωB97X-D3(BJ), in def2-TZVP with def2-SVP on C and H. So were that path's intermediates, and the reactants' complex and the deepest one where the potential binds them by over 34 kJ/mol, in one whole spin. That functional also gave the harmonic vibrations (by finite differences), the dipoles, the Mayer bond orders and the Hirshfeld charges, whose free atoms are spherical, spin-restricted Hartree–Fock ones.", "energies": "Single points on those structures in def2-TZVPD, with no counterpoise correction. ωB97M-V is the main method, and each molecule has the spin that is lowest in it. Open shells are unrestricted, and so is a singlet saddle, pair's complex or molecule with a partly filled d shell, where ωB97X-D3(BJ) finds that lower. Those states were tested for stability only in that functional, from which the others start. The d⁰ molecules of Cr, Ru and Os were tested too, unless a doubt says otherwise, but are taken as open shells only where all four functionals prefer that by 8 kJ/mol or more, since exact exchange favours it. Other singlet molecules are restricted and untested. r²SCAN has no exact exchange, and usually puts barriers too low. Spin–orbit coupling is left out, but for the levels of free O, OH and halogen atoms, which are from separate first-order PBE0 runs in our DFT code.", "thermal_terms": "Ideal gases at 1 bar, of rigid rotors with unscaled harmonic vibrations, each in one conformer. The entropy of modes under about 100 cm⁻¹ is damped by Grimme's formula. All the methods share these terms."}, "known_errors": ["Against measurements on small molecules, ωB97M-V missed three of our five marks. Its reaction enthalpies are off by 7 kJ/mol on average (8%) in 27 cases with no transition metal, which passed, and by 20 (24%) in 14 with one, which missed. Its 16 rates of abstraction are off threefold on average, which passed. Its 12 other rates are off twentyfold, and their changes between like cases by 106%, which missed. The worst are its only two of transition metals: Ti(NMe2)4 with NH3 is ten million times too slow, for no known reason, and Fe(CO)4 with H2, which changes spin, 20,000 times too fast. Its 20 activation energies are off by 7 kJ/mol (42%), which missed. In that order CCSD(T), which lacks that Ti case, is off by 6%, 16%, elevenfold, eightfold and 21%. Four more cases have no calculated rate. Nearly all the rates are of silanes and germanes, and none is of Mo, W, Ru, Rh or Ir, nor of an exchange between centres, a silylation, an addition to an oxo or a transfer of O.", "In 47 random cases with a rate, most of them small, a separate search from other random starts gave one over ten times higher in 1 (2%), by 300,000 times, and over ten times lower in 2.", "DFT refines only the potential's lowest saddle for a stage, unless that fails. "], "molecules": {"Rh(acac)(cod)": {"spin": "singlet", "reacting_bonds": ["Rh–O 2.05 Å, order 0.35; summed over that group's 2 donor atoms, 0.70"], "charges_e": ["Rh +0.34"], "dipole_D": 0.47, "symmetry_number": 2}, "SiH2Cl2": {"spin": "singlet", "reacting_bonds": ["Si–H 1.47 Å, order 0.94"], "charges_e": ["Si +0.35"], "dipole_D": 1.23, "symmetry_number": 2}, "RhH(cod)": {"spin": "singlet", "reacting_bonds": ["Rh–H 1.59 Å, order 0.89"], "charges_e": ["Rh +0.26"], "dipole_D": 2.25, "symmetry_number": 1}, "SiHCl2OC(CH3)(CHC(CH3)(O))": {"spin": "singlet", "reacting_bonds": ["Si–O 1.72 Å, order 0.91; summed over that group's 2 donor atoms, 1.53"], "charges_e": ["Si +0.37"], "dipole_D": 7.46, "symmetry_number": 1}}, "reaction_enthalpy_at_298_K_kJ_mol": {"ωB97M-V": 102.8, "PW6B95-D3(BJ)": 101.2, "PBE0-D3(BJ)": 104.0, "r²SCAN-D4": 114.1, "range": "12.9 kJ/mol, 12% of their mean size", "signs": "agree"}, "of_which_zero_point_kJ_mol": -2.0, "reaction_entropy_at_298_K_J_mol_K": 21.3, "ωB97M-V_reaction_free_energy_at_1_bar_kJ_mol": {"100 °C": 94.6, "200 °C": 92.0, "300 °C": 89.3, "400 °C": 86.5}, "paths": [{"whole_spin": "singlet", "tries": 328, "path": "The lowest found, which DFT didn't confirm whole, so it has no rate. A lower one may exist.", "another_search": "Those tries were in two searches, of which the other found no path.", "stages": [{"no_saddle_in_DFT": "The potential has one between the reactants' complex and the products' complex. DFT converged no saddle from it.", "electronic_energy_of_the_potentials_saddle_over_the_free_reactants_kJ_mol": {"ωB97M-V": 101.0, "PW6B95-D3(BJ)": 96.3, "PBE0-D3(BJ)": 102.2, "r²SCAN-D4": 106.9, "range": "10.6 kJ/mol, 10% of their mean size", "signs": "agree"}}], "lowest_complexes_found": [{"what": "an intermediate that of the reacting bonds has only the old Rh–O and the new Rh–H, off the path that was found", "enthalpy_over_the_free_reactants_at_298_K_kJ_mol": {"ωB97M-V": -28.1, "PW6B95-D3(BJ)": -17.8, "PBE0-D3(BJ)": -22.2, "r²SCAN-D4": -30.7, "range": "12.9 kJ/mol, 52% of their mean size", "signs": "agree"}, "entropy_at_298_K_J_mol_K": -173.4, "parting": ["Rh–O 2.04 Å, order 0.41; summed over that group's 2 donor atoms, 0.78", "Si–H 2.45 Å, order 0.09"], "forming": ["Rh–H 1.54 Å, order 0.81", "Si–O 2.97 Å, order 0.00"], "other_bonds_between_the_two": ["Rh–Si 2.25 Å, order 0.95"], "charge_on_the_first_reactants_atoms_e": 0.23}]}], "doubts": ["Some of these results are doubtful; see the notes after them."], "notes_on_the_results": {"doubts": ["On the potential the singlet saddle's descent towards the reactants stops in a strained form, about 69 kJ/mol over them. The way between the two wasn't sought, so the barrier may be higher."]}, "run_times": ["search over shapes, conformers and spins, with the learned potential OrbMol-v2 (35 atoms): 163 s on 16 vCPUs (AMD EPYC).", "ωB97X-D3(BJ) relaxations and vibrations, and single points in four functionals, in PySCF (35 atoms): 6,096 s on 16 vCPUs (AMD EPYC).", "search over shapes, conformers and spins, with the learned potential OrbMol-v2, 3 runs (5 to 22 atoms): 13 to 120 s each on 4 vCPUs (AMD EPYC, Intel Xeon).", "ωB97X-D3(BJ) relaxations and vibrations, and single points in four functionals, in PySCF (5 atoms): 66 s on 4 vCPUs (AMD EPYC).", "ωB97X-D3(BJ) relaxations and vibrations, and single points in four functionals, in PySCF, 2 runs (18 to 22 atoms): 1,110 to 1,527 s each on 8 vCPUs (AMD EPYC).", "search for a reaction's path, with the learned potential OrbMol-v2, 2 runs (40 atoms): 1,776 to 5,079 s each on 16 vCPUs (Intel Xeon).", "ωB97X-D3(BJ) relaxation of a complex, its vibrations, and single points in four functionals, in PySCF, 2 runs (40 atoms): 9,257 to 10,067 s each on 32 vCPUs (AMD EPYC).", "ωB97X-D3(BJ) saddle search and vibrations, and single points in four functionals, in PySCF (40 atoms): 36,915 s on 32 vCPUs (Intel Xeon)."]}